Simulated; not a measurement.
{"series": "added HF (1/3 for each (1×1) cell), on bare (-111) faces of the class: oxide", "what_changes": "the material, and with it the slab's cell and thickness", "about": "These values are gathered from the members' own records, and the series may have further members that aren't given here. A pair of members is compared in the methods that have both. The methods disagree on it if two put it in opposite orders, each by more than any stated margin, and it's otherwise too close to tell if one is within that margin. Signs are counted likewise. A percentage is null where the mean size is within the margin. Agreement between methods doesn't show that they're right.", "quantities": [{"quantity": "the mean energy of HF(g) → HF(surface, split or whole), in eV", "methods_and_checks": ["r²SCAN+rVV10, on the lowest structures that a search on learned potentials and DFT's relaxations found. A mean or a change counts from the starting surface. RPBE, rev-vdW-DF2 and HSE06 are single points on the r²SCAN+rVV10 structures and lattice, and of those only rev-vdW-DF2 has dispersion. The cell keeps the untreated lattice, so a modified layer can be strained. Energies have no zero-point, thermal or spin–orbit terms, and none is a barrier. These values haven't been checked against measurements."], "members": [{"member": "bare monoclinic HfO₂(-111), at 0.8 per nm²", "note": "Back bonds broken in the cell: 1. Added atoms that lie beneath a neighbour, other than H on N, O or a halogen: 0. Still whole: 0 of the 1 HF. New bonds among the surface's own atoms: 1 Hf–O. A structure with no broken back bond, and no added atom beneath a neighbour, is within 0.01 eV for each added atom, which is too near to rank.", "r²SCAN+rVV10": -2.24, "RPBE": -1.39, "rev-vdW-DF2": -1.96, "HSE06": -1.87}, {"member": "bare monoclinic ZrO₂(-111), at 0.8 per nm²", "note": "The added atoms lie on the surface, and break none of its back bonds. Still whole: 0 of the 1 HF.", "r²SCAN+rVV10": -2.18, "RPBE": -1.34, "rev-vdW-DF2": -1.9, "HSE06": -1.78}], "agreement": {"margin": 0.03, "all methods": {"on_each_member's_sign": {"agree": 2, "disagree": 0}, "on_each_pair's_order": {"agree": 1, "disagree": 0}}, "RPBE against r²SCAN+rVV10": {"on_each_member's_sign": {"agree": 2, "disagree": 0}, "on_each_pair's_order": {"agree": 1, "disagree": 0}, "mean_difference": 0.845, "mean_absolute_difference_as_percent_of_the_mean_size": 38.2, "mean_absolute_difference_in_changes_between_members_as_percent_of_their_mean_size": 16.7}, "rev-vdW-DF2 against r²SCAN+rVV10": {"on_each_member's_sign": {"agree": 2, "disagree": 0}, "on_each_pair's_order": {"agree": 1, "disagree": 0}, "mean_difference": 0.28, "mean_absolute_difference_as_percent_of_the_mean_size": 12.7, "mean_absolute_difference_in_changes_between_members_as_percent_of_their_mean_size": 0.0}, "HSE06 against r²SCAN+rVV10": {"on_each_member's_sign": {"agree": 2, "disagree": 0}, "on_each_pair's_order": {"agree": 1, "disagree": 0}, "mean_difference": 0.385, "mean_absolute_difference_as_percent_of_the_mean_size": 17.4, "mean_absolute_difference_in_changes_between_members_as_percent_of_their_mean_size": 50.0}}}, {"quantity": "the rise of the vacuum level over the slab's inside, in eV", "methods_and_checks": [{"for": ["bare monoclinic HfO₂(-111), at 0.8 per nm²"], "about": "r²SCAN+rVV10, on the lowest structures that a search on learned potentials and DFT's relaxations found. A mean or a change counts from the starting surface. RPBE, rev-vdW-DF2 and HSE06 are single points on the r²SCAN+rVV10 structures and lattice, and of those only rev-vdW-DF2 has dispersion. The cell keeps the untreated lattice, so a modified layer can be strained. Energies have no zero-point, thermal or spin–orbit terms, and none is a barrier. These values haven't been checked against measurements. A rebuilt layer's shift of levels depends on the structure that its search ended in, which all the methods share. In 76 such layers a second search moved it by a mean 22% (0.24 eV) in r²SCAN+rVV10, and by up to 2 eV, with a change of sign. It moved 78 plain overlayers' shifts by a mean 4%, and seven of those by 0.05 to 0.5 eV."}, {"for": ["bare monoclinic ZrO₂(-111), at 0.8 per nm²"], "about": "r²SCAN+rVV10, on the lowest structures that a search on learned potentials and DFT's relaxations found. A mean or a change counts from the starting surface. RPBE, rev-vdW-DF2 and HSE06 are single points on the r²SCAN+rVV10 structures and lattice, and of those only rev-vdW-DF2 has dispersion. The cell keeps the untreated lattice, so a modified layer can be strained. Energies have no zero-point, thermal or spin–orbit terms, and none is a barrier. These values haven't been checked against measurements."}], "members": [{"member": "bare monoclinic HfO₂(-111), at 0.8 per nm²", "r²SCAN+rVV10": -0.15, "RPBE": -0.14, "rev-vdW-DF2": -0.15, "HSE06": -0.15}, {"member": "bare monoclinic ZrO₂(-111), at 0.8 per nm²", "r²SCAN+rVV10": -0.09, "RPBE": -0.07, "rev-vdW-DF2": -0.09, "HSE06": -0.09}], "agreement": {"margin": 0.03, "all methods": {"on_each_member's_sign": {"agree": 2, "disagree": 0}, "on_each_pair's_order": {"agree": 1, "disagree": 0}}, "RPBE against r²SCAN+rVV10": {"on_each_member's_sign": {"agree": 2, "disagree": 0}, "on_each_pair's_order": {"agree": 1, "disagree": 0}, "mean_difference": 0.015, "mean_absolute_difference_as_percent_of_the_mean_size": 12.5, "mean_absolute_difference_in_changes_between_members_as_percent_of_their_mean_size": 16.7}, "rev-vdW-DF2 against r²SCAN+rVV10": {"on_each_member's_sign": {"agree": 2, "disagree": 0}, "on_each_pair's_order": {"agree": 1, "disagree": 0}, "mean_difference": 0.0, "mean_absolute_difference_as_percent_of_the_mean_size": 0.0, "mean_absolute_difference_in_changes_between_members_as_percent_of_their_mean_size": 0.0}, "HSE06 against r²SCAN+rVV10": {"on_each_member's_sign": {"agree": 2, "disagree": 0}, "on_each_pair's_order": {"agree": 1, "disagree": 0}, "mean_difference": 0.0, "mean_absolute_difference_as_percent_of_the_mean_size": 0.0, "mean_absolute_difference_in_changes_between_members_as_percent_of_their_mean_size": 0.0}}}]}